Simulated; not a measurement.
{"series": "Adsorption of EtSH on F-ended (0001) faces of semiconductors", "what_changes": "the compound", "about": "These values are gathered from the members' own records, and the series may have further members that aren't given here. A pair of members is compared in the methods that have both. The methods disagree on it if two put it in opposite orders, each by more than any stated margin, and it's otherwise too close to tell if one is within that margin. Signs are counted likewise. A percentage is null where the mean size is within the margin. Agreement between methods doesn't show that they're right.", "quantities": [{"quantity": "adsorption energy, in eV", "methods_and_checks": ["Plane-wave PAW DFT, with one adsorbate in a periodic slab's cell. A learned potential proposed the poses, r²SCAN+rVV10 relaxed the best, and the other functionals took its lowest structure, which they relaxed again on metals and left as it was elsewhere, so another form may be lower in them. Each value is for the lowest structure found in which the adsorbate stays whole, counted from the clean slab and the free adsorbate, and is negative for binding. A member that reacted in every start, or in effect in its lowest structure, is missing. Reactions weren't searched for and no barrier was calculated, so a member with no remark on a lower product may be only metastable too. Members can also differ in their cell, as each one's coverage shows, and unlike surfaces in their slab's thickness and in how fully they're ended."], "members": [{"member": "AlN(0001), with three F for every four top Al atoms", "note": "1.0 per nm²; S bonded to the surface's Al at 2.39 Å, hydrogen-bonded, with 5 Al–F bonds of the slab opened; its class is unchecked against measurements", "r²SCAN+rVV10": -2.14, "rev-vdW-DF2": -1.75, "RPBE-D3": -1.91, "HSE06-D3": -2.25, "ωB97M-V": -1.93}, {"member": "GaN(0001), with three F for every four top Ga atoms", "note": "1.0 per nm²; S bonded to the surface's Ga at 2.36 Å, hydrogen-bonded, with 4 Ga–F bonds of the slab opened; its class is unchecked against measurements", "r²SCAN+rVV10": -1.91, "rev-vdW-DF2": -1.68, "RPBE-D3": -1.78, "HSE06-D3": -2.01, "ωB97M-V": -1.81}, {"member": "fluorinated wurtzite ZnO(0001), with 5.6 bridging F per nm²", "note": "0.9 per nm²; S bonded to the surface's Zn at 2.45 Å, hydrogen-bonded, with 1 Zn–F bond of the slab opened; its class is unchecked against measurements", "r²SCAN+rVV10": -1.19, "rev-vdW-DF2": -1.04, "RPBE-D3": -1.21, "HSE06-D3": -1.17, "ωB97M-V": -1.09}], "agreement": {"margin": 0.05, "all methods": {"on_each_member's_sign": {"agree": 3, "disagree": 0}, "on_each_pair's_order": {"agree": 3, "disagree": 0}}, "rev-vdW-DF2 against r²SCAN+rVV10": {"on_each_member's_sign": {"agree": 3, "disagree": 0}, "on_each_pair's_order": {"agree": 3, "disagree": 0}, "mean_difference": 0.257, "mean_absolute_difference_as_percent_of_the_mean_size": 14.7, "mean_absolute_difference_in_changes_between_members_as_percent_of_their_mean_size": 25.3}, "RPBE-D3 against r²SCAN+rVV10": {"on_each_member's_sign": {"agree": 3, "disagree": 0}, "on_each_pair's_order": {"agree": 3, "disagree": 0}, "mean_difference": 0.113, "mean_absolute_difference_as_percent_of_the_mean_size": 7.3, "mean_absolute_difference_in_changes_between_members_as_percent_of_their_mean_size": 26.3}, "HSE06-D3 against r²SCAN+rVV10": {"on_each_member's_sign": {"agree": 3, "disagree": 0}, "on_each_pair's_order": {"agree": 3, "disagree": 0}, "mean_difference": -0.0633, "mean_absolute_difference_as_percent_of_the_mean_size": 4.4, "mean_absolute_difference_in_changes_between_members_as_percent_of_their_mean_size": 13.7}, "ωB97M-V against r²SCAN+rVV10": {"on_each_member's_sign": {"agree": 3, "disagree": 0}, "on_each_pair's_order": {"agree": 3, "disagree": 0}, "mean_difference": 0.137, "mean_absolute_difference_as_percent_of_the_mean_size": 7.8, "mean_absolute_difference_in_changes_between_members_as_percent_of_their_mean_size": 11.6}}}]}